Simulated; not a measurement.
{"material": "amorphous As₅₂Se₄₈", "family": "chalcogenide glasses", "design": {"Ge": 0, "As": 52, "Sb": 0, "Si": 0, "Ga": 0, "chalcogens": {"Se": 100}}, "nominal_atomic_percent": {"As": 52, "Se": 48.0}, "method": "One small cell of this glass, which a learned potential quenched from the melt. r²SCAN-D3 in the DFT code relaxed the atoms without spin, in a cell whose volume the potential had set, and HSE06 was run on the result. A gap lies between a cell's highest filled and lowest empty levels at Γ. The gap without tail states leaves about four orbitals per hundred atoms out of each band. The formation energy is from the elements' crystals, with no correction. The quench is many orders of magnitude faster than any real melt's, and the glass has no hydrogen or pores, so a deposited film may be denser or lighter. This composition may crystallise or unmix when it is really melted. In tests r²SCAN-D3 lowered the potential's resting cells by 20 to 75 meV/atom, so the potential's structures are approximate.", "check_against_measurements": "None of these values has been checked against measurements.", "atoms_in_the_cell": {"As": 42, "Se": 38}, "shows_crystalline_order": false, "formation_energy_ev_per_atom": -0.002, "r2scan_gap_ev": 1.157, "r2scan_gap_without_tail_states_ev": 1.731, "hse06_gap_ev": 1.594, "hse06_gap_without_tail_states_ev": 2.223, "relaxation": {"converged": true, "steps": 14, "energy_change_ev": -1.229, "largest_force_left_ev_per_angstrom": 0.044}, "structure_from_the_learned_potential": {"cubic_cell_side_angstrom": 13.356, "positions_angstrom": {"As": [[2.046, 2.526, 11.402], [8.961, 4.831, 4.329], [9.911, 1.574, 2.483], [2.492, 3.245, 4.451], [10.069, 12.731, 7.804], [2.021, 8.918, 6.243], [3.07, 11.105, 6.867], [9.913, 10.924, 12.265], [9.405, 5.934, 11.903], [2.633, 4.058, 9.525], [3.949, 8.936, 9.51], [6.688, 0.462, 0.818], [4.26, 7.207, 12.809], [7.975, 2.739, 3.473], [4.403, 2.464, 3.085], [11.501, 4.196, 7.112], [9.91, 9.573, 5.625], [7.914, 0.051, 6.579], [6.648, 8.744, 5.587], [5.741, 5.095, 4.631], [4.668, 0.739, 8.387], [0.114, 5.711, 7.383], [7.792, 8.4, 10.451], [5.376, 2.495, 6.718], [11.503, 7.363, 11.917], [10.509, 7.187, 6.094], [7.586, 3.771, 1.243], [1.846, 7.838, 12.501], [12.405, 11.196, 12.004], [1.203, 4.463, 2.719], [4.096, 1.328, 12.049], [12.917, 11.301, 6.075], [0.542, 5.455, 9.838], [2.976, 11.507, 4.393], [3.486, 9.038, 4.208], [11.243, 4.725, 3.402], [12.504, 2.32, 8.435], [0.916, 4.14, 12.956], [10.978, 8.435, 0.705], [0.915, 0.433, 10.709], [2.394, 9.714, 0.694], [8.293, 5.967, 2.205]], "Se": [[5.975, 6.479, 2.656], [4.768, 9.465, 0.09], [12.657, 10.209, 0.846], [8.16, 9.561, 7.285], [9.658, 2.851, 0.442], [10.42, 1.285, 9.226], [12.838, 0.136, 12.646], [0.116, 2.73, 1.4], [5.139, 0.959, 4.866], [8.867, 12.942, 11.439], [8.481, 12.968, 2.207], [6.828, 12.213, 12.362], [3.124, 0.76, 1.915], [2.001, 2.673, 7.775], [9.851, 9.708, 10.206], [11.908, 6.945, 4.161], [8.359, 9.026, 3.882], [11.439, 13.232, 5.904], [1.763, 9.171, 10.531], [12.209, 3.227, 5.043], [0.632, 11.65, 3.929], [2.971, 12.645, 11.315], [7.955, 7.656, 12.779], [8.715, 6.321, 9.643], [1.155, 12.357, 7.546], [12.201, 7.727, 7.734], [12.343, 3.721, 10.416], [2.857, 4.656, 0.974], [1.973, 8.211, 2.563], [6.456, 12.455, 8.252], [5.503, 2.075, 10.216], [3.349, 5.42, 5.035], [6.804, 6.449, 6.364], [3.428, 7.55, 7.589], [7.741, 2.37, 7.17], [4.848, 6.934, 10.502], [12.291, 6.397, 0.603], [4.809, 12.501, 1.653]]}}, "structure_relaxed_by_dft": {"cubic_cell_side_angstrom": 13.356, "positions_angstrom": {"As": [[2.293, 2.628, 11.528], [8.952, 4.705, 4.187], [10.0, 1.332, 2.445], [2.57, 3.205, 4.566], [9.975, 12.729, 7.985], [1.618, 8.958, 6.094], [2.946, 11.042, 6.477], [9.887, 11.16, 12.137], [9.461, 6.135, 11.859], [2.662, 4.202, 9.595], [3.761, 9.171, 9.134], [6.806, 0.151, 0.909], [4.2, 7.247, 12.543], [8.041, 2.523, 3.397], [4.491, 2.334, 3.259], [11.499, 3.944, 7.176], [9.954, 9.367, 5.646], [7.911, 13.266, 6.639], [6.625, 8.776, 5.315], [5.765, 5.14, 4.747], [4.695, 0.848, 8.534], [0.086, 5.499, 7.434], [7.816, 8.613, 10.388], [5.411, 2.441, 6.772], [11.543, 7.564, 11.815], [10.439, 7.021, 6.289], [7.634, 3.506, 1.128], [1.82, 8.042, 12.27], [12.348, 11.496, 11.715], [1.311, 4.428, 2.883], [4.476, 1.588, 12.179], [12.805, 11.44, 6.286], [0.484, 5.402, 9.886], [2.535, 11.359, 4.041], [3.132, 8.924, 4.119], [11.3, 4.774, 3.41], [12.504, 2.092, 8.513], [1.0, 3.96, 13.181], [11.088, 8.628, 0.605], [1.285, 0.498, 10.769], [2.422, 9.661, 0.712], [8.247, 5.755, 2.041]], "Se": [[6.009, 6.438, 2.722], [4.832, 9.233, 0.363], [12.79, 10.405, 0.501], [8.015, 9.746, 7.073], [9.862, 2.759, 0.501], [10.307, 1.267, 9.411], [12.976, 0.317, 12.525], [0.4, 2.492, 1.646], [4.965, 0.789, 5.08], [8.603, 13.012, 11.291], [8.756, 12.637, 2.007], [6.689, 12.065, 12.342], [3.263, 0.724, 1.926], [2.017, 2.825, 7.854], [10.054, 9.667, 10.227], [11.88, 6.933, 4.34], [8.528, 8.657, 3.834], [11.35, 0.012, 6.109], [2.048, 9.833, 10.66], [12.195, 3.181, 4.992], [0.144, 11.542, 3.973], [3.36, 12.854, 11.621], [7.902, 7.788, 12.693], [8.619, 6.487, 9.608], [1.327, 12.522, 7.347], [12.102, 7.494, 7.95], [12.342, 3.614, 10.437], [2.911, 4.785, 1.05], [1.688, 8.081, 2.41], [6.247, 12.424, 8.207], [5.781, 2.162, 10.252], [3.394, 5.444, 5.067], [6.585, 6.644, 6.451], [2.717, 7.53, 7.724], [7.802, 2.254, 7.056], [4.881, 7.37, 10.249], [12.259, 6.537, 0.597], [4.967, 12.4, 2.054]]}}, "run_times": ["a learned potential's quench at 0.5 K/ps in LAMMPS, 4 melts to a run, 4 runs (400 atoms): 7,286 to 7,372 s each on 4 vCPUs (Intel Xeon).", "a learned potential's quench of 6 small cells in LAMMPS (81 atoms): 247 s on 4 vCPUs (Intel Xeon).", "r²SCAN-D3 relaxation, 6 runs (80 to 81 atoms): 125 to 419 s each on 16 vCPUs (AMD EPYC).", "r²SCAN-D3 single point, 6 runs (80 to 81 atoms): 9 to 20 s each on 16 vCPUs (AMD EPYC, Intel Xeon).", "HSE06 single point, 6 runs (80 to 81 atoms): 29 to 55 s each on 16 vCPUs (AMD EPYC, Intel Xeon)."]}